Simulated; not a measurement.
{"material": "Cmcm Hf₃AlN(010) on P3₁21 Se(10-10)", "family": "metals on semiconductors and insulators", "design": {"substrate": "Se", "film": "Hf3AlN", "fit": 1}, "method": "One abrupt interface between two stoichiometric slabs in vacuum, at 0 K, with the film strained to the substrate. Indices are on the axes of each space group's standard setting. Each crystal was relaxed beforehand in r²SCAN+rVV10 in VASP. The learned potential PET-MAD ranked its faces and endings, and with D3 chose the arrangement, and but for magnetic metals and some other magnets set the film's thinning and inner displacements and each slab's far face, which DFT holds as they are. r²SCAN+rVV10 in our DFT code (PAW, 480 eV, dipole correction) relaxed up to 6 Å on each side of the interface, and the same atoms of each slab alone, for up to three pairs of endings. The values are those of the pair with the highest work of separation less the cost of its two cuts, which is the potential's less what the bare slabs gain in DFT. Band edges are those of the unstrained bulk crystals in HSE06, plus any spin–orbit shift from r²SCAN in VASP, lined up by the atoms' potentials in each slab's middle, and followed to the interface along any field there.", "check_against_measurements": {"summary": "The barriers were compared with published measurements on 249 pairs, whatever face was measured and with a pair's two barriers related by its measured gap, and were 0.45 eV off for electrons and 0.53 for holes (root mean square), with the largest misses on wide gaps. Their differences between two substrates under one metal beat predicting none, though for electrons only narrowly without the gaps of over 5 eV, but those between two metals on one substrate didn't: they were 0.44 eV off against 0.38, though 70% of those measured at 0.2 eV or more had the right sign. The works were compared with those of 62 pairs, mostly from liquid drops on ceramics or glass and then raised by 28% (the median by which the solid metals' calculated surface energies exceed their liquids' measured surface tensions), and were 0.76 J/m² too high on average, most of all on nitrides, SiC and diamond, and their differences were worse than predicting none (1.04 against 0.54 J/m²). The dipole is unchecked. Where two metals' barriers were calculated to differ by 0.65 eV or more, the measured difference was typically a third of that, so a ranking of metals is the calculation's, and may not hold in real contacts. The 25 electron barriers that were calculated at 0.6 eV or less, with 1.5 eV or more for holes, were 0.5 eV too low on average. About a fifth of the library was added after this comparison: most of its magnets, ordered alloys and semimetals, every crystal of over 24 atoms, and those with Pr, Nd or a noble gas. Eleven electron barriers with those metals, seven of them Cr's, were then 0.77 eV off, or 0.43 without Cr on BN, which was 2.2 eV too low. Three more were stopped unfinished.", "properties": {"electron barrier": {"bar": "missed, with an error in a change of substrate of 0.63 eV, against a bar of 0.40 and 1.31 for predicting no change", "least_change_taken_as_resolved": "0.65 eV"}, "hole barrier": {"bar": "missed, with an error in a change of substrate of 0.80 eV, against a bar of 0.40 and 1.71 for predicting no change", "least_change_taken_as_resolved": "0.8 eV"}}, "failed": {"a barrier's change between two metals on one substrate": "an error of 0.44 eV, against a bar of 0.40 and 0.38 for predicting no change", "work of separation": "an error in a change of 1.04 J/m², against a bar of 0.45 and 0.54 for predicting no change"}}, "known_limit": "Against measurements of liquid metals on crystals with a gap, this method's works of separation did worse than predicting no change. They are those of ideal, clean faces, and can be many times the measured ones, above all on diamond, SiC and nitrides.", "warnings": ["Nothing tests how far the two crystals would react in time, or whether this interface could be grown. Other faces, endings or oxygen contents can give very different values."], "caution": "Some of these results are doubtful; see the notes after them.", "substrate": {"formula": "Se", "space_group": "P3_121", "lattice_lengths_A": [4.312, 4.312, 5.031], "face": "(10-10)", "cells_in_the_ending": 1, "outer_planes_before_relaxing": "Se, Se at 0.9 Å, Se at 1.7 Å", "hse06_gap_eV": 1.57, "r2scan_rvv10_gap_without_spin_orbit_coupling_eV": 1.09, "spin_orbit_coupling_included": true, "bare_ionisation_energy_eV": 5.42, "bare_electron_affinity_eV": 3.85}, "film": {"formula": "Hf3AlN", "space_group": "Cmcm", "lattice_lengths_A": [3.295, 11.325, 8.834], "face": "(010)", "cells_in_the_ending": 1, "outer_planes_before_relaxing": "Hf₂, Hf at 1.0 Å, N₂ at 1.5 Å, Hf at 1.9 Å", "on_the_relaxed_bare_face": "each element's outermost atom lies at a depth of 0.0 Å for Hf, 1.3 Å for N and 4.2 Å for Al", "note": "The lattice lengths are the unstrained crystal's, and the bare levels the strained film's.", "bare_work_function_eV": 4.31}, "fit": "3 cells of Hf₃AlN(010) on 4 of Se(10-10), with [001] along [1-210], in 86.8 Å² and 162 atoms; the film is strained by +1.8% and −2.4% in the plane and +0.3% along its normal", "values": {"electron_barrier_eV": 0.96, "hole_barrier_eV": 0.61, "work_of_separation_J_per_m2": 4.68, "shortest_distance_across_A": 2.58, "interface_dipole_eV": -0.5}, "standard_errors": {}, "definitions": {"electron_barrier_eV": "The substrate's conduction edge less the Fermi level.", "hole_barrier_eV": "The Fermi level less the substrate's valence edge.", "work_of_separation_J_per_m2": "The energy to part the interface into two relaxed slabs, with the film still strained.", "shortest_distance_across_A": "The shortest distance between an atom of the substrate and one of the film.", "interface_dipole_eV": "How far joining raises the film's levels against the substrate's, from where a common vacuum level puts them."}, "search": ["the learned potential PET-MAD, with D3's dispersion, relaxed 30 placings of 3 pairs of endings, and has a work of separation of 4.66 J/m² for this one", "Se ends, before relaxing and in one cell of its face, in Se, Se at 0.9 Å, Se at 1.7 Å", "Hf₃AlN ends, before relaxing and in one cell of its face, in Hf₂, Hf at 1.0 Å, N₂ at 1.5 Å, Hf at 1.9 Å"], "other_endings": ["in the same DFT with Hf₃AlN ending in Al₂, Hf₂ at 1.4 Å, Hf at 2.4 Å, N₂ at 2.9 Å, which ranks 1.38 J/m² behind: electron barrier 0.66 eV, hole barrier 0.92 eV, dipole −0.51 eV and work of separation 3.29 J/m², with a bare work function of 3.99 eV for Hf₃AlN and Al–Se nearest across (its joined cell's furthest atom, of Se, moved 4.19 Å; less sure, for a rearranged joined cell and the start of a reaction or of mixing)"], "bonding": "shortest distance across 2.58 Å (Hf–Se, the film's atom first); contacts within 1.17 times their covalent radii and 0.7 Å of both atoms' shortest: Hf–Se 34.6 per nm² at 2.58–3.13 Å", "structure": {"cell_A": [[8.624, 0.0, 0.0], [0.0, 10.062, 0.0], [0.0, 0.0, 51.84]], "symbols": "Se Se Se Se Se Se Se Se Se Se Se Se Se Se Se Se Se Se Se Se Se Se Se Se Se Se Se Se Se Se Se Se Se Se Se Se Se Se Se Se Se Se Se Se Se Se Se Se Se Se Se Se Se Se Se Se Se Se Se Se Se Se Se Se Se Se Se Se Se Se Se Se Al Al Hf Hf Hf N N Hf Hf Hf Al Al Hf Hf Hf N N Hf Hf Hf Al Al Hf Hf Hf N N Hf Hf Hf Al Al Hf Hf Hf N N Hf Hf Hf Al Al Hf Hf Hf N N Hf Hf Hf Al Al Hf Hf Hf N N Hf Hf Hf Al Al Hf Hf Hf N N Hf Hf Hf Al Al Hf Hf Hf N N Hf Hf Hf Al Al Hf Hf Hf N N Hf Hf Hf", "substrate_atoms": 72, "positions_from_the_learned_potential_A": [[2.6, 9.96, 6.73], [1.18, 1.6, 7.51], [2.62, 3.26, 8.43], [0.46, 10.05, 10.61], [3.33, 1.68, 11.46], [0.49, 3.35, 12.31], [2.65, 0.0, 14.34], [1.17, 1.68, 15.19], [2.65, 3.35, 16.04], [0.49, 0.0, 18.08], [3.33, 1.68, 18.93], [0.49, 3.35, 19.78], [2.65, 0.0, 21.81], [0.98, 1.43, 22.98], [2.6, 3.85, 24.08], [0.46, 0.26, 24.81], [0.25, 1.32, 28.35], [6.83, 2.88, 26.94], [2.6, 4.93, 6.73], [1.18, 6.63, 7.51], [2.62, 8.29, 8.43], [0.46, 5.02, 10.61], [3.33, 6.71, 11.46], [0.49, 8.39, 12.31], [2.65, 5.03, 14.34], [1.17, 6.71, 15.19], [2.65, 8.39, 16.04], [0.49, 5.03, 18.08], [3.33, 6.71, 18.93], [0.49, 8.39, 19.78], [2.65, 5.03, 21.81], [1.24, 6.73, 22.44], [2.79, 8.35, 23.33], [8.5, 6.28, 25.28], [0.31, 4.68, 28.35], [0.19, 8.07, 28.32], [6.91, 9.96, 6.73], [5.5, 1.6, 7.51], [6.93, 3.26, 8.43], [4.77, 10.05, 10.61], [7.64, 1.68, 11.46], [4.8, 3.35, 12.31], [6.96, 0.0, 14.34], [5.49, 1.68, 15.19], [6.96, 3.35, 16.04], [4.8, 0.0, 18.08], [7.64, 1.68, 18.93], [4.8, 3.35, 19.78], [6.96, 0.0, 21.81], [5.59, 1.69, 22.79], [6.94, 3.45, 23.59], [3.03, 9.67, 27.16], [5.49, 9.71, 27.17], [4.16, 2.97, 28.09], [6.91, 4.93, 6.73], [5.5, 6.63, 7.51], [6.93, 8.29, 8.43], [4.77, 5.02, 10.61], [7.64, 6.71, 11.46], [4.8, 8.39, 12.31], [6.96, 5.03, 14.34], [5.49, 6.71, 15.19], [6.96, 8.39, 16.04], [4.8, 5.03, 18.08], [7.64, 6.71, 18.93], [4.8, 8.39, 19.78], [6.96, 5.03, 21.81], [5.65, 6.77, 22.65], [7.22, 8.49, 23.54], [2.17, 5.53, 25.58], [6.54, 6.27, 26.77], [4.2, 6.42, 28.18], [0.13, 9.73, 45.11], [4.44, 1.35, 44.85], [1.83, 1.35, 43.53], [7.06, 1.34, 43.53], [4.44, 9.73, 42.6], [2.27, 9.73, 42.11], [6.61, 9.73, 42.11], [0.13, 3.02, 41.53], [2.68, 1.34, 40.64], [6.21, 1.34, 40.64], [0.13, 1.35, 39.29], [4.44, 3.02, 39.21], [1.9, 9.73, 37.86], [7.0, 9.73, 37.86], [4.44, 1.34, 36.94], [2.29, 1.35, 36.41], [6.6, 1.34, 36.41], [0.13, 1.34, 35.87], [2.68, 3.03, 34.96], [6.21, 3.01, 34.96], [0.09, 9.72, 33.59], [4.46, 1.35, 33.54], [1.93, 1.34, 32.27], [6.94, 1.33, 32.17], [4.47, 9.72, 31.3], [2.3, 9.72, 30.81], [6.56, 9.72, 30.6], [0.14, 2.99, 30.39], [2.67, 1.25, 29.35], [6.22, 1.37, 29.08], [0.13, 3.02, 45.11], [4.44, 4.7, 44.85], [1.83, 4.7, 43.53], [7.06, 4.7, 43.53], [4.44, 3.02, 42.6], [2.27, 3.02, 42.11], [6.61, 3.02, 42.11], [0.13, 6.37, 41.53], [2.68, 4.7, 40.64], [6.21, 4.7, 40.64], [0.13, 4.7, 39.29], [4.44, 6.37, 39.21], [1.9, 3.02, 37.86], [7.0, 3.03, 37.86], [4.44, 4.7, 36.94], [2.29, 4.7, 36.41], [6.6, 4.7, 36.41], [0.13, 4.7, 35.87], [2.68, 6.38, 34.96], [6.21, 6.37, 34.96], [0.08, 3.02, 33.59], [4.46, 4.7, 33.51], [1.91, 4.7, 32.28], [6.94, 4.69, 32.12], [4.46, 3.0, 31.24], [2.29, 3.0, 30.8], [6.57, 3.02, 30.57], [0.13, 6.38, 30.36], [2.65, 4.67, 29.42], [6.21, 4.64, 28.9], [0.13, 6.37, 45.11], [4.44, 8.06, 44.85], [1.83, 8.05, 43.53], [7.06, 8.05, 43.53], [4.44, 6.38, 42.6], [2.27, 6.38, 42.11], [6.61, 6.37, 42.11], [0.13, 9.73, 41.53], [2.68, 8.05, 40.64], [6.21, 8.05, 40.64], [0.13, 8.05, 39.29], [4.44, 9.73, 39.21], [1.9, 6.37, 37.86], [7.0, 6.38, 37.86], [4.44, 8.05, 36.94], [2.29, 8.06, 36.41], [6.6, 8.05, 36.41], [0.13, 8.05, 35.87], [2.68, 9.74, 34.96], [6.21, 9.72, 34.96], [0.08, 6.36, 33.59], [4.46, 8.03, 33.54], [1.92, 8.04, 32.27], [6.94, 8.04, 32.16], [4.46, 6.38, 31.21], [2.28, 6.37, 30.8], [6.58, 6.33, 30.57], [0.12, 9.73, 30.4], [2.64, 8.14, 29.35], [6.24, 8.01, 29.1]], "relaxed_positions_A": [[2.6, 9.96, 6.73], [1.18, 1.6, 7.51], [2.62, 3.26, 8.43], [0.46, 10.05, 10.61], [3.33, 1.68, 11.46], [0.49, 3.35, 12.31], [2.65, 0.0, 14.34], [1.17, 1.68, 15.19], [2.65, 3.35, 16.04], [0.49, 0.0, 18.08], [3.33, 1.68, 18.93], [0.49, 3.35, 19.78], [2.65, 0.0, 21.81], [0.98, 1.41, 23.12], [2.71, 3.96, 24.13], [0.44, 0.19, 24.88], [0.29, 1.29, 28.31], [6.89, 2.86, 26.96], [2.6, 4.93, 6.73], [1.18, 6.63, 7.51], [2.62, 8.29, 8.43], [0.46, 5.02, 10.61], [3.33, 6.71, 11.46], [0.49, 8.39, 12.31], [2.65, 5.03, 14.34], [1.17, 6.71, 15.19], [2.65, 8.39, 16.04], [0.49, 5.03, 18.08], [3.33, 6.71, 18.93], [0.49, 8.39, 19.78], [2.65, 5.03, 21.81], [1.21, 6.72, 22.39], [2.76, 8.34, 23.3], [8.45, 6.19, 25.19], [0.37, 4.64, 28.33], [0.25, 8.07, 28.27], [6.91, 9.96, 6.73], [5.5, 1.6, 7.51], [6.93, 3.26, 8.43], [4.77, 10.05, 10.61], [7.64, 1.68, 11.46], [4.8, 3.35, 12.31], [6.96, 0.0, 14.34], [5.49, 1.68, 15.19], [6.96, 3.35, 16.04], [4.8, 0.0, 18.08], [7.64, 1.68, 18.93], [4.8, 3.35, 19.78], [6.96, 0.0, 21.81], [5.54, 1.7, 22.75], [6.92, 3.42, 23.58], [3.12, 9.68, 27.18], [5.58, 9.67, 27.09], [4.19, 2.95, 28.09], [6.91, 4.93, 6.73], [5.5, 6.63, 7.51], [6.93, 8.29, 8.43], [4.77, 5.02, 10.61], [7.64, 6.71, 11.46], [4.8, 8.39, 12.31], [6.96, 5.03, 14.34], [5.49, 6.71, 15.19], [6.96, 8.39, 16.04], [4.8, 5.03, 18.08], [7.64, 6.71, 18.93], [4.8, 8.39, 19.78], [6.96, 5.03, 21.81], [5.5, 6.7, 22.59], [6.98, 8.46, 23.51], [2.23, 5.7, 25.51], [6.61, 6.25, 26.76], [4.27, 6.39, 28.21], [0.15, 9.69, 45.09], [4.46, 1.31, 44.84], [1.85, 1.31, 43.52], [7.08, 1.31, 43.52], [4.46, 9.69, 42.58], [2.29, 9.7, 42.1], [6.63, 9.69, 42.1], [0.15, 2.98, 41.51], [2.7, 1.31, 40.63], [6.23, 1.31, 40.63], [0.15, 1.31, 39.27], [4.46, 2.98, 39.19], [1.92, 9.69, 37.84], [7.02, 9.7, 37.84], [4.46, 1.31, 36.93], [2.31, 1.31, 36.4], [6.62, 1.31, 36.39], [0.15, 1.31, 35.85], [2.7, 2.99, 34.94], [6.23, 2.98, 34.94], [0.12, 9.69, 33.58], [4.47, 1.32, 33.53], [1.94, 1.31, 32.26], [6.97, 1.32, 32.16], [4.5, 9.69, 31.3], [2.31, 9.7, 30.8], [6.6, 9.7, 30.59], [0.17, 2.95, 30.36], [2.72, 1.21, 29.35], [6.23, 1.31, 29.1], [0.15, 2.98, 45.09], [4.46, 4.67, 44.84], [1.85, 4.66, 43.52], [7.08, 4.66, 43.52], [4.46, 2.99, 42.58], [2.29, 2.99, 42.1], [6.63, 2.98, 42.1], [0.15, 6.34, 41.51], [2.7, 4.66, 40.63], [6.23, 4.66, 40.63], [0.15, 4.66, 39.27], [4.46, 6.34, 39.19], [1.92, 2.99, 37.84], [7.02, 2.99, 37.84], [4.46, 4.66, 36.93], [2.31, 4.67, 36.4], [6.62, 4.66, 36.39], [0.15, 4.66, 35.85], [2.7, 6.35, 34.94], [6.23, 6.33, 34.94], [0.12, 3.0, 33.58], [4.48, 4.67, 33.51], [1.93, 4.67, 32.27], [6.96, 4.67, 32.12], [4.49, 2.97, 31.21], [2.29, 2.98, 30.78], [6.61, 3.01, 30.57], [0.17, 6.37, 30.31], [2.71, 4.65, 29.42], [6.27, 4.6, 28.96], [0.15, 6.34, 45.09], [4.46, 8.02, 44.84], [1.85, 8.02, 43.52], [7.08, 8.01, 43.52], [4.46, 6.34, 42.58], [2.29, 6.34, 42.1], [6.63, 6.34, 42.1], [0.15, 9.69, 41.51], [2.7, 8.02, 40.63], [6.23, 8.02, 40.63], [0.15, 8.02, 39.27], [4.46, 9.69, 39.19], [1.92, 6.34, 37.84], [7.02, 6.34, 37.84], [4.46, 8.02, 36.93], [2.31, 8.02, 36.4], [6.62, 8.01, 36.39], [0.15, 8.02, 35.85], [2.7, 9.7, 34.94], [6.23, 9.69, 34.94], [0.12, 6.34, 33.59], [4.48, 8.0, 33.53], [1.94, 8.01, 32.25], [6.99, 8.01, 32.16], [4.5, 6.36, 31.21], [2.3, 6.34, 30.78], [6.63, 6.3, 30.55], [0.14, 9.7, 30.36], [2.71, 8.12, 29.35], [6.26, 8.03, 29.12]], "largest_force_eV_per_A": 0.034}, "notes_on_the_results": {"warnings": ["The joined cell has rearranged, moving an atom of Se in Se by 4.1 Å, and another search could end elsewhere.", "The crystals have begun to react or mix, and the values include that. These atoms have lost at least half of their shortest bonds to their own crystal, and are bonded to the other: 7 Se of Se (from Se to Hf)."]}, "run_times": ["structure search with the learned potential PET-MAD and D3 (162 atoms): 522 s on 16 vCPUs (AMD EPYC).", "r²SCAN+rVV10 potentials and edges of a bulk crystal in our DFT code (3 atoms): 14 s on 16 vCPUs (Intel Xeon).", "HSE06 band edges of a bulk crystal in our DFT code (3 atoms): 12 s on 16 vCPUs (AMD EPYC).", "r²SCAN+rVV10 relaxation of a slab in our DFT code, 5 runs (72 to 162 atoms): 58 to 768 s each on 16 vCPUs (AMD EPYC, Intel Xeon).", "r²SCAN+rVV10 single point of a slab in our DFT code, 2 runs (162 atoms): 641 to 760 s each on 60 vCPUs (Intel Xeon).", "r²SCAN+rVV10 single point of a slab in our DFT code, 3 runs (72 to 90 atoms): 83 to 192 s each on 16 vCPUs (AMD EPYC, Intel Xeon)."]}